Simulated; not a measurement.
{"series": "Ordered monolayers: R = phenyl; bare Co(0001); 4.76 molecules per nm²", "what_changes": "the head", "about": "These values are gathered from the members' own records, and the series may have further members that aren't given here. A pair of members is compared in the methods that have both. The methods disagree on it if two put it in opposite orders, each by more than any stated margin, and it's otherwise too close to tell if one is within that margin. Signs are counted likewise. A percentage is null where the mean size is within the margin. Agreement between methods doesn't show that they're right.", "quantities": [{"quantity": "the energy of the equation, per molecule, in eV", "methods_and_checks": ["Plane-wave PAW DFT in VASP 6.6.1, at 0 K with no vibrations. rev-vdW-DF2 relaxed the structures, and r²SCAN+rVV10, optB88-vdW and BEEF-vdW are single points on those. These calculations missed our marks against measured monolayers, as their changes of work function are off by 69 to 87%, mostly too negative, and their energies are unchecked. A second, harder search of 55 random layers found a packing over 0.1 eV lower for 3 of them, by up to 0.3 eV (16%). It moved their changes of work function, which depend strongly on the packing, by about 0.14 eV (12%) on average, and by up to 1.6 eV."], "members": [{"member": "R–COOH → RCOO* + ½ H₂", "rev-vdW-DF2": -1.45, "r²SCAN+rVV10": -1.56, "optB88-vdW": -1.69, "BEEF-vdW": -1.06}, {"member": "R–C≡CH → RCC* + ½ H₂", "rev-vdW-DF2": -2.38, "r²SCAN+rVV10": -2.28, "optB88-vdW": -2.34, "BEEF-vdW": -1.51}, {"member": "R–NH₂ → RNH₂*", "note": "Not every molecule has a bond to the face, going by distances. A ring has leant over, and binds the metal through its own carbons, so its values are unlike an upright layer's, which in BEEF-vdW is often the lower.", "rev-vdW-DF2": -1.15, "r²SCAN+rVV10": -0.95, "optB88-vdW": -1.12, "BEEF-vdW": -0.29}, {"member": "R–OH → RO* + ½ H₂", "note": "This layer is overcrowded: in rev-vdW-DF2 that of 3.81 per nm², at -1.34 eV a molecule, is lower even per area.", "rev-vdW-DF2": -1.06, "r²SCAN+rVV10": -1.2, "optB88-vdW": -1.25, "BEEF-vdW": -0.64}, {"member": "R–PO(OH)₂ → RPO₃* + H₂", "rev-vdW-DF2": -1.85, "r²SCAN+rVV10": -2.38, "optB88-vdW": -2.15, "BEEF-vdW": -1.26}, {"member": "R–PO(OH)₂ → RPO₃H* + ½ H₂", "rev-vdW-DF2": -1.96, "r²SCAN+rVV10": -2.16, "optB88-vdW": -2.21, "BEEF-vdW": -1.23}, {"member": "R–SH → RS* + ½ H₂", "rev-vdW-DF2": -1.95, "r²SCAN+rVV10": -1.98, "optB88-vdW": -2.0, "BEEF-vdW": -1.35}, {"member": "R–SO₃H → RSO₃* + ½ H₂", "rev-vdW-DF2": -1.63, "r²SCAN+rVV10": -1.85, "optB88-vdW": -1.88, "BEEF-vdW": -1.06}], "agreement": {"margin": 0.1, "all methods": {"on_each_member's_sign": {"agree": 8, "disagree": 0}, "on_each_pair's_order": {"agree": 22, "disagree": 2, "too_close_to_tell": 4}}, "r²SCAN+rVV10 against rev-vdW-DF2": {"on_each_member's_sign": {"agree": 8, "disagree": 0}, "on_each_pair's_order": {"agree": 23, "disagree": 1, "too_close_to_tell": 4}, "mean_difference": -0.116, "mean_absolute_difference_as_percent_of_the_mean_size": 11.4, "mean_absolute_difference_in_changes_between_members_as_percent_of_their_mean_size": 48.3}, "optB88-vdW against rev-vdW-DF2": {"on_each_member's_sign": {"agree": 8, "disagree": 0}, "on_each_pair's_order": {"agree": 24, "disagree": 0, "too_close_to_tell": 4}, "mean_difference": -0.151, "mean_absolute_difference_as_percent_of_the_mean_size": 10.1, "mean_absolute_difference_in_changes_between_members_as_percent_of_their_mean_size": 29.5}, "BEEF-vdW against rev-vdW-DF2": {"on_each_member's_sign": {"agree": 8, "disagree": 0}, "on_each_pair's_order": {"agree": 23, "disagree": 0, "too_close_to_tell": 5}, "mean_difference": 0.629, "mean_absolute_difference_as_percent_of_the_mean_size": 37.5, "mean_absolute_difference_in_changes_between_members_as_percent_of_their_mean_size": 40.3}}}, {"quantity": "the change of work function, in eV", "methods_and_checks": ["Plane-wave PAW DFT in VASP 6.6.1, at 0 K with no vibrations. rev-vdW-DF2 relaxed the structures, and r²SCAN+rVV10, optB88-vdW and BEEF-vdW are single points on those. These calculations missed our marks against measured monolayers, as their changes of work function are off by 69 to 87%, mostly too negative, and their energies are unchecked. A second, harder search of 55 random layers found a packing over 0.1 eV lower for 3 of them, by up to 0.3 eV (16%). It moved their changes of work function, which depend strongly on the packing, by about 0.14 eV (12%) on average, and by up to 1.6 eV."], "members": [{"member": "R–COOH → RCOO* + ½ H₂", "rev-vdW-DF2": -1.79, "r²SCAN+rVV10": -1.85, "optB88-vdW": -1.71, "BEEF-vdW": -1.62}, {"member": "R–C≡CH → RCC* + ½ H₂", "rev-vdW-DF2": -1.39, "r²SCAN+rVV10": -1.39, "optB88-vdW": -1.32, "BEEF-vdW": -1.16}, {"member": "R–NH₂ → RNH₂*", "note": "Not every molecule has a bond to the face, going by distances. A ring has leant over, and binds the metal through its own carbons, so its values are unlike an upright layer's, which in BEEF-vdW is often the lower.", "rev-vdW-DF2": -2.77, "r²SCAN+rVV10": -2.88, "optB88-vdW": -2.74, "BEEF-vdW": -2.61}, {"member": "R–OH → RO* + ½ H₂", "note": "This layer is overcrowded: in rev-vdW-DF2 that of 3.81 per nm², at -1.34 eV a molecule, is lower even per area.", "rev-vdW-DF2": -1.38, "r²SCAN+rVV10": -1.4, "optB88-vdW": -1.31, "BEEF-vdW": -1.19}, {"member": "R–PO(OH)₂ → RPO₃* + H₂", "rev-vdW-DF2": -1.94, "r²SCAN+rVV10": -1.99, "optB88-vdW": -1.83, "BEEF-vdW": -1.7}, {"member": "R–PO(OH)₂ → RPO₃H* + ½ H₂", "rev-vdW-DF2": -2.62, "r²SCAN+rVV10": -2.66, "optB88-vdW": -2.55, "BEEF-vdW": -2.42}, {"member": "R–SH → RS* + ½ H₂", "rev-vdW-DF2": -1.91, "r²SCAN+rVV10": -1.97, "optB88-vdW": -1.88, "BEEF-vdW": -1.7}, {"member": "R–SO₃H → RSO₃* + ½ H₂", "rev-vdW-DF2": -2.73, "r²SCAN+rVV10": -2.82, "optB88-vdW": -2.67, "BEEF-vdW": -2.54}], "agreement": {"margin": 0.3, "all methods": {"on_each_member's_sign": {"agree": 8, "disagree": 0}, "on_each_pair's_order": {"agree": 21, "disagree": 0, "too_close_to_tell": 7}}, "r²SCAN+rVV10 against rev-vdW-DF2": {"on_each_member's_sign": {"agree": 8, "disagree": 0}, "on_each_pair's_order": {"agree": 21, "disagree": 0, "too_close_to_tell": 7}, "mean_difference": -0.0537, "mean_absolute_difference_as_percent_of_the_mean_size": 2.6, "mean_absolute_difference_in_changes_between_members_as_percent_of_their_mean_size": 6.3}, "optB88-vdW against rev-vdW-DF2": {"on_each_member's_sign": {"agree": 8, "disagree": 0}, "on_each_pair's_order": {"agree": 21, "disagree": 0, "too_close_to_tell": 7}, "mean_difference": 0.065, "mean_absolute_difference_as_percent_of_the_mean_size": 3.1, "mean_absolute_difference_in_changes_between_members_as_percent_of_their_mean_size": 4.4}, "BEEF-vdW against rev-vdW-DF2": {"on_each_member's_sign": {"agree": 8, "disagree": 0}, "on_each_pair's_order": {"agree": 21, "disagree": 0, "too_close_to_tell": 7}, "mean_difference": 0.199, "mean_absolute_difference_as_percent_of_the_mean_size": 9.6, "mean_absolute_difference_in_changes_between_members_as_percent_of_their_mean_size": 4.9}}}]}